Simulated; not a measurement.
{"material": "F-43m ZnSe(110) on Cmce LaOS(111)", "family": "junctions of semiconductors and insulators", "design": {"substrate": "LaOS", "film": "ZnSe", "fit": 1}, "method": "One abrupt interface between two stoichiometric slabs in vacuum, at 0 K, with the film strained to the substrate. Indices are on the axes of each space group's standard setting. Each crystal was relaxed beforehand in r²SCAN+rVV10 in VASP. The learned potential PET-MAD ranked its faces and endings, and with D3 chose the arrangement, and but for magnetic metals and some other magnets set the film's thinning and inner displacements and each slab's far face, which DFT holds as they are. r²SCAN+rVV10 in our DFT code (PAW, 480 eV, dipole correction) relaxed up to 6 Å on each side of the interface, and the same atoms of each slab alone, for up to three pairs of endings. The values are those of the pair with the highest work of separation less the cost of its two cuts, which is the potential's less what the bare slabs gain in DFT. Band edges are those of the unstrained bulk crystals in HSE06, plus any spin–orbit shift from r²SCAN in VASP, lined up by the atoms' potentials in each slab's middle, and followed to the interface along any field there.", "check_against_measurements": {"summary": "The valence offsets were compared with published measurements on 103 pairs, whatever face was measured, and the conduction offsets on 40, many of them derived from measured gaps. They were 0.91 and 0.93 eV off (root mean square). Half of the valence offsets were within 0.38 eV, but 19 missed by over 1 eV, and the worst by 3.9 eV. Sorted afterwards, those with a face that is said to be made neutral by a partly filled plane, or with a warning of a field, did no better than predicting no change, and those with a gap of over 6 eV were about 1.2 eV off. The work and the dipole are unchecked. About a fifth of the library was added after this comparison: most of its magnets, ordered alloys and semimetals, every crystal of over 24 atoms, and those with Pr, Nd or a noble gas.", "properties": {"valence offset": {"bar": "missed, with a mean error in a change of 0.92 eV, against a bar of 0.35 and 1.76 for predicting no change", "least_change_taken_as_resolved": "0.95 eV"}, "conduction offset": {"bar": "missed, with a mean error in a change of 0.70 eV, against a bar of 0.35 and 1.42 for predicting no change", "least_change_taken_as_resolved": "0.95 eV"}}}, "known_limit": "Our DFT code often warns that a k-mesh, which is shifted off Γ, lacks the crystal's symmetry. For 107 bulk crystals with that warning, the HSE06 gaps were within 0.1 eV of VASP's. Its effect on the slabs is untested.", "warnings": ["Nothing tests how far the two crystals would react in time, or whether this interface could be grown. Other faces, endings or oxygen contents can give very different values."], "caution": "Some of these results are doubtful; see the notes after them.", "substrate": {"formula": "LaOS", "space_group": "Cmce", "lattice_lengths_A": [13.189, 5.927, 5.923], "face": "(111)", "cells_in_the_ending": 1, "outer_planes_before_relaxing": "La₂, O₂S at 0.4 Å, S₂ at 1.4 Å, O₂S at 2.4 Å", "on_the_relaxed_bare_face": "each element's outermost atom lies at a depth of 0.0 Å for S, 0.6 Å for La and 0.8 Å for O", "hse06_gap_eV": 2.51, "r2scan_rvv10_gap_without_spin_orbit_coupling_eV": 1.82, "spin_orbit_coupling_included": true, "bare_ionisation_energy_eV": 3.67, "bare_electron_affinity_eV": 1.15}, "film": {"formula": "ZnSe", "space_group": "F-43m", "lattice_lengths_A": [5.645, 5.645, 5.645], "face": "(110)", "cells_in_the_ending": 1, "outer_planes_before_relaxing": "ZnSe, ZnSe at 2.0 Å", "on_the_relaxed_bare_face": "each element's outermost atom lies at a depth of 0.0 Å for Se and 0.6 Å for Zn", "note": "The lattice lengths are the unstrained crystal's, and the bare levels the strained film's.", "hse06_gap_eV": 2.34, "r2scan_rvv10_gap_without_spin_orbit_coupling_eV": 1.87, "spin_orbit_coupling_included": true, "bare_ionisation_energy_eV": 6.16, "bare_electron_affinity_eV": 3.82}, "fit": "5 cells of ZnSe(110) on 2 of LaOS(111), with [1-12] along [1-10], in 116.0 Å² and 220 atoms; the film is strained by +4.6% and −1.6% in the plane and −1.0% along its normal", "values": {"valence_offset_eV": -1.74, "conduction_offset_eV": -1.91, "work_of_separation_J_per_m2": 0.41, "shortest_distance_across_A": 2.32, "interface_dipole_eV": 0.76, "alignment": "staggered (type II), with the lower conduction edge in ZnSe and the higher valence edge in LaOS"}, "standard_errors": {"valence_offset_eV": 0.2, "conduction_offset_eV": 0.2, "interface_dipole_eV": 0.2}, "definitions": {"valence_offset_eV": "The film's valence edge less the substrate's.", "conduction_offset_eV": "The film's conduction edge less the substrate's.", "work_of_separation_J_per_m2": "The energy to part the interface into two relaxed slabs, with the film still strained.", "shortest_distance_across_A": "The shortest distance between an atom of the substrate and one of the film.", "interface_dipole_eV": "How far joining raises the film's levels against the substrate's, from where a common vacuum level puts them.", "standard_errors": "Rough allowances for tied endings, a field in a slab, charge in r²SCAN's bands or a semimetal's gap on the k-mesh. They aren't statistical, and leave out the method's own error."}, "search": ["the learned potential PET-MAD, with D3's dispersion, relaxed 32 placings, and has a work of separation of 0.47 J/m² for this one", "LaOS ends, before relaxing and in one cell of its face, in La₂, O₂S at 0.4 Å, S₂ at 1.4 Å, O₂S at 2.4 Å", "ZnSe ends, before relaxing and in one cell of its face, in ZnSe, ZnSe at 2.0 Å"], "other_endings": [], "bonding": "shortest distance across 2.32 Å (Zn–S, the film's atom first); contacts within 1.17 times their covalent radii and 0.7 Å of both atoms' shortest: Zn–S 0.9 per nm² at 2.32 Å, Se–La 2.6 per nm² at 3.13–3.25 Å", "structure": {"cell_A": [[7.23, 0.0, 0.0], [2.37, 16.038, 0.0], [0.0, 0.0, 53.76]], "symbols": "La La O S O S S O S O La La La La O S O S S O S O La La La La O S O S S O S O La La La La O S O S S O S O La La La La O S O S S O S O La La La La O S O S S O S O La La La La O S O S S O S O La La La La O S O S S O S O La La La La O S O S S O S O La La La La O S O S S O S O La La Zn Se Zn Se Zn Se Zn Se Zn Se Zn Se Zn Se Zn Se Zn Se Zn Se Zn Se Zn Se Zn Se Zn Se Zn Se Zn Se Zn Se Zn Se Zn Se Zn Se Zn Se Zn Se Zn Se Zn Se Zn Se Zn Se Zn Se Zn Se Zn Se Zn Se Zn Se Zn Se Zn Se Zn Se Zn Se Zn Se Zn Se Zn Se Zn Se Zn Se Zn Se Zn Se Zn Se Zn Se Zn Se Zn Se Zn Se Zn Se Zn Se Zn Se", "substrate_atoms": 120, "positions_from_the_learned_potential_A": [[4.3, 5.78, 7.69], [5.53, 1.61, 7.7], [2.69, 7.4, 7.93], [1.04, 0.34, 7.11], [4.1, 3.44, 7.87], [7.55, 3.4, 8.85], [6.94, 5.41, 8.86], [3.56, 5.48, 9.83], [1.12, 0.36, 9.21], [4.75, 1.43, 9.86], [3.12, 3.15, 10.03], [1.87, 7.13, 10.11], [6.47, 1.98, 11.43], [5.27, 5.97, 11.44], [4.77, 3.67, 11.73], [0.86, 4.64, 11.74], [3.6, 7.65, 11.78], [7.47, 7.75, 12.74], [2.07, 1.73, 12.75], [5.97, 1.84, 13.72], [1.46, 4.83, 13.74], [4.78, 5.81, 13.76], [3.09, 7.51, 14.1], [4.31, 3.5, 14.1], [6.45, 6.34, 15.38], [0.44, 2.33, 15.38], [7.19, 0.02, 15.72], [3.28, 1.0, 15.74], [6.0, 3.99, 15.76], [2.67, 4.1, 16.74], [2.07, 6.1, 16.74], [5.97, 6.22, 17.71], [3.89, 1.19, 17.74], [7.21, 2.17, 17.76], [5.52, 3.87, 18.09], [4.31, 7.88, 18.09], [1.65, 2.69, 19.38], [7.67, 6.7, 19.38], [7.19, 4.39, 19.71], [3.28, 5.38, 19.73], [1.2, 0.34, 19.75], [5.1, 0.46, 20.73], [4.5, 2.46, 20.73], [1.08, 2.54, 21.7], [3.87, 5.59, 21.74], [7.2, 6.54, 21.72], [0.72, 0.17, 22.06], [6.69, 4.27, 22.03], [1.61, 7.08, 23.46], [2.81, 3.08, 23.38], [2.42, 0.74, 23.61], [5.96, 1.69, 24.71], [1.15, 4.73, 23.61], [5.0, 4.71, 24.63], [4.41, 6.73, 24.62], [7.85, 6.77, 25.59], [6.3, 1.88, 26.79], [1.98, 2.82, 25.5], [7.63, 4.45, 25.8], [1.66, 0.58, 25.84], [9.1, 13.8, 7.69], [3.1, 9.63, 7.7], [7.5, 15.42, 7.93], [5.84, 8.36, 7.11], [8.9, 11.46, 7.87], [5.12, 11.42, 8.85], [4.52, 13.43, 8.86], [8.36, 13.5, 9.83], [5.92, 8.38, 9.21], [2.32, 9.45, 9.86], [7.92, 11.17, 10.03], [6.67, 15.15, 10.11], [4.04, 10.0, 11.43], [2.84, 13.99, 11.44], [2.34, 11.69, 11.73], [5.66, 12.66, 11.74], [8.4, 15.67, 11.78], [5.04, 15.77, 12.74], [6.87, 9.75, 12.75], [3.54, 9.86, 13.72], [6.26, 12.85, 13.74], [2.35, 13.83, 13.76], [7.89, 15.53, 14.1], [1.88, 11.52, 14.1], [4.02, 14.36, 15.38], [5.24, 10.35, 15.38], [4.76, 8.04, 15.72], [8.08, 9.02, 15.74], [3.57, 12.01, 15.76], [7.47, 12.12, 16.74], [6.87, 14.12, 16.74], [3.54, 14.24, 17.71], [1.46, 9.2, 17.74], [4.78, 10.19, 17.76], [3.09, 11.89, 18.09], [9.11, 15.9, 18.09], [6.45, 10.71, 19.38], [5.24, 14.72, 19.38], [4.76, 12.41, 19.71], [8.08, 13.39, 19.73], [6.0, 8.36, 19.75], [2.67, 8.48, 20.73], [2.07, 10.48, 20.73], [5.98, 10.61, 21.68], [8.68, 13.59, 21.74], [4.78, 14.55, 21.75], [5.49, 8.23, 22.03], [4.29, 12.23, 22.07], [6.42, 15.05, 23.5], [7.69, 11.06, 23.43], [7.17, 8.77, 23.61], [3.37, 9.7, 23.7], [5.97, 12.72, 23.73], [2.64, 12.8, 24.74], [9.24, 14.82, 24.66], [5.47, 14.8, 25.61], [3.57, 9.87, 25.79], [6.82, 10.8, 25.6], [5.33, 12.49, 25.92], [6.38, 8.56, 25.8], [6.35, 13.3, 46.02], [6.66, 11.02, 46.65], [5.56, 0.68, 44.62], [7.96, 14.27, 44.53], [6.71, 13.5, 42.55], [4.33, 14.27, 42.58], [5.55, 0.67, 40.6], [7.96, 14.27, 40.6], [6.73, 13.5, 38.62], [4.35, 14.27, 38.62], [5.55, 0.67, 36.64], [7.96, 14.27, 36.64], [6.73, 13.5, 34.67], [4.35, 14.27, 34.67], [5.55, 0.67, 32.67], [7.94, 14.27, 32.65], [6.75, 13.59, 30.58], [4.32, 14.27, 30.7], [5.38, 0.57, 28.54], [7.83, 14.16, 28.47], [1.54, 10.09, 46.02], [1.85, 7.81, 46.65], [3.11, 13.51, 44.62], [3.15, 11.07, 44.53], [1.9, 10.3, 42.55], [6.75, 11.06, 42.58], [3.11, 13.5, 40.6], [3.15, 11.06, 40.6], [1.91, 10.3, 38.62], [6.77, 11.06, 38.62], [3.11, 13.5, 36.64], [3.15, 11.06, 36.64], [1.91, 10.3, 34.67], [6.77, 11.06, 34.67], [3.1, 13.53, 32.72], [3.17, 11.09, 32.72], [1.96, 10.36, 30.73], [6.82, 11.13, 30.77], [2.7, 13.32, 29.21], [3.12, 11.02, 28.68], [3.96, 6.89, 46.02], [4.27, 4.61, 46.65], [5.53, 10.3, 44.62], [5.57, 7.86, 44.53], [4.32, 7.09, 42.55], [1.94, 7.85, 42.58], [5.53, 10.3, 40.6], [5.57, 7.86, 40.6], [4.33, 7.09, 38.62], [1.95, 7.86, 38.62], [5.53, 10.3, 36.64], [5.57, 7.86, 36.64], [4.33, 7.09, 34.67], [1.95, 7.86, 34.67], [5.54, 10.32, 32.73], [5.59, 7.87, 32.69], [4.33, 7.04, 30.77], [2.02, 7.92, 30.8], [5.21, 10.12, 29.36], [5.54, 7.81, 28.75], [6.38, 3.68, 46.02], [6.69, 1.4, 46.65], [7.95, 7.09, 44.62], [0.75, 4.65, 44.53], [6.74, 3.88, 42.55], [4.36, 4.64, 42.58], [7.95, 7.09, 40.6], [0.76, 4.65, 40.6], [6.75, 3.88, 38.62], [4.37, 4.65, 38.62], [7.95, 7.09, 36.64], [0.76, 4.65, 36.64], [6.75, 3.88, 34.67], [4.37, 4.65, 34.67], [7.95, 7.07, 32.74], [0.76, 4.63, 32.69], [6.75, 3.75, 30.76], [4.42, 4.62, 30.75], [7.7, 6.96, 29.31], [0.78, 4.65, 28.86], [1.57, 0.47, 46.02], [4.24, 14.23, 46.65], [3.14, 3.88, 44.62], [3.17, 1.44, 44.53], [1.92, 0.67, 42.55], [6.78, 1.44, 42.58], [3.13, 3.88, 40.6], [3.18, 1.44, 40.6], [1.94, 0.67, 38.62], [6.79, 1.44, 38.62], [3.13, 3.88, 36.64], [3.18, 1.44, 36.64], [1.94, 0.67, 34.67], [6.79, 1.44, 34.67], [3.13, 3.85, 32.74], [3.15, 1.42, 32.66], [1.86, 0.66, 30.69], [6.7, 1.35, 30.58], [2.9, 3.6, 29.23], [3.03, 1.33, 28.66]], "relaxed_positions_A": [[4.3, 5.78, 7.69], [5.53, 1.61, 7.7], [2.69, 7.4, 7.93], [1.04, 0.34, 7.11], [4.1, 3.44, 7.87], [7.55, 3.4, 8.85], [6.94, 5.41, 8.86], [3.56, 5.48, 9.83], [1.12, 0.36, 9.21], [4.75, 1.43, 9.86], [3.12, 3.15, 10.03], [1.87, 7.13, 10.11], [6.47, 1.98, 11.43], [5.27, 5.97, 11.44], [4.77, 3.67, 11.73], [0.86, 4.64, 11.74], [3.6, 7.65, 11.78], [7.47, 7.75, 12.74], [2.07, 1.73, 12.75], [5.97, 1.84, 13.72], [1.46, 4.83, 13.74], [4.78, 5.81, 13.76], [3.09, 7.51, 14.1], [4.31, 3.5, 14.1], [6.45, 6.34, 15.38], [0.44, 2.33, 15.38], [7.19, 0.02, 15.72], [3.28, 1.0, 15.74], [6.0, 3.99, 15.76], [2.67, 4.1, 16.74], [2.07, 6.1, 16.74], [5.97, 6.22, 17.71], [3.89, 1.19, 17.74], [7.21, 2.17, 17.76], [5.52, 3.87, 18.09], [4.31, 7.88, 18.09], [1.65, 2.69, 19.38], [7.67, 6.7, 19.38], [7.19, 4.39, 19.71], [3.28, 5.38, 19.73], [1.2, 0.34, 19.75], [5.1, 0.46, 20.73], [4.5, 2.46, 20.73], [1.07, 2.54, 21.71], [3.86, 5.6, 21.73], [7.21, 6.54, 21.73], [0.73, 0.17, 22.05], [6.69, 4.28, 22.03], [1.63, 7.08, 23.45], [2.8, 3.08, 23.37], [2.43, 0.75, 23.63], [5.97, 1.7, 24.86], [1.15, 4.74, 23.64], [5.03, 4.66, 24.67], [4.45, 6.69, 24.61], [7.9, 6.78, 25.64], [6.35, 1.88, 26.92], [2.02, 2.84, 25.54], [7.67, 4.48, 25.82], [1.7, 0.6, 25.85], [9.1, 13.8, 7.69], [3.1, 9.63, 7.7], [7.5, 15.42, 7.93], [5.84, 8.36, 7.11], [8.9, 11.46, 7.87], [5.12, 11.42, 8.85], [4.52, 13.43, 8.86], [8.36, 13.5, 9.83], [5.92, 8.38, 9.21], [2.32, 9.45, 9.86], [7.92, 11.17, 10.03], [6.67, 15.15, 10.11], [4.04, 10.0, 11.43], [2.84, 13.99, 11.44], [2.34, 11.69, 11.73], [5.66, 12.66, 11.74], [8.4, 15.67, 11.78], [5.04, 15.77, 12.74], [6.87, 9.75, 12.75], [3.54, 9.86, 13.72], [6.26, 12.85, 13.74], [2.35, 13.83, 13.76], [7.89, 15.53, 14.1], [1.88, 11.52, 14.1], [4.02, 14.36, 15.38], [5.24, 10.35, 15.38], [4.76, 8.04, 15.72], [8.08, 9.02, 15.74], [3.57, 12.01, 15.76], [7.47, 12.12, 16.74], [6.87, 14.12, 16.74], [3.54, 14.24, 17.71], [1.46, 9.2, 17.74], [4.78, 10.19, 17.76], [3.09, 11.89, 18.09], [9.11, 15.9, 18.09], [6.45, 10.71, 19.38], [5.24, 14.72, 19.38], [4.76, 12.41, 19.71], [8.08, 13.39, 19.73], [6.0, 8.36, 19.75], [2.67, 8.48, 20.73], [2.07, 10.48, 20.73], [5.98, 10.61, 21.7], [8.67, 13.58, 21.74], [4.78, 14.55, 21.76], [5.49, 8.23, 22.04], [4.28, 12.23, 22.07], [6.42, 15.04, 23.49], [7.69, 11.07, 23.42], [7.19, 8.77, 23.63], [3.4, 9.69, 23.8], [5.98, 12.73, 23.75], [2.64, 12.83, 24.77], [9.25, 14.85, 24.68], [5.5, 14.82, 25.66], [3.63, 9.86, 25.88], [6.85, 10.81, 25.64], [5.36, 12.51, 25.92], [6.43, 8.57, 25.8], [6.34, 13.29, 46.08], [6.65, 11.01, 46.7], [5.54, 0.66, 44.67], [7.94, 14.26, 44.58], [6.7, 13.49, 42.6], [4.32, 14.25, 42.63], [5.54, 0.66, 40.65], [7.95, 14.26, 40.65], [6.71, 13.49, 38.67], [4.33, 14.26, 38.67], [5.54, 0.66, 36.69], [7.95, 14.26, 36.7], [6.71, 13.49, 34.72], [4.33, 14.26, 34.72], [5.53, 0.67, 32.7], [7.92, 14.25, 32.71], [6.72, 13.58, 30.64], [4.3, 14.26, 30.76], [5.36, 0.55, 28.53], [7.78, 14.14, 28.54], [1.53, 10.08, 46.08], [1.83, 7.8, 46.7], [3.1, 13.49, 44.67], [3.13, 11.05, 44.58], [1.88, 10.28, 42.6], [6.74, 11.05, 42.63], [3.09, 13.49, 40.65], [3.14, 11.05, 40.65], [1.9, 10.28, 38.67], [6.75, 11.05, 38.67], [3.09, 13.49, 36.69], [3.14, 11.05, 36.7], [1.9, 10.28, 34.72], [6.75, 11.05, 34.72], [3.07, 13.52, 32.76], [3.15, 11.07, 32.78], [1.93, 10.35, 30.76], [6.78, 11.1, 30.81], [2.65, 13.3, 29.27], [3.06, 11.02, 28.72], [3.94, 6.87, 46.08], [4.25, 4.59, 46.7], [5.52, 10.28, 44.67], [5.55, 7.84, 44.58], [4.3, 7.07, 42.6], [1.92, 7.84, 42.63], [5.51, 10.28, 40.65], [5.55, 7.84, 40.65], [4.32, 7.07, 38.67], [1.94, 7.84, 38.67], [5.51, 10.28, 36.69], [5.55, 7.84, 36.7], [4.32, 7.07, 34.72], [1.94, 7.84, 34.72], [5.51, 10.3, 32.77], [5.57, 7.85, 32.75], [4.33, 7.03, 30.79], [2.01, 7.91, 30.86], [5.15, 10.1, 29.37], [5.52, 7.8, 28.79], [6.36, 3.66, 46.08], [6.67, 1.38, 46.7], [7.93, 7.08, 44.67], [0.74, 4.64, 44.58], [6.72, 3.87, 42.6], [4.34, 4.63, 42.63], [7.93, 7.07, 40.65], [0.74, 4.63, 40.65], [6.73, 3.87, 38.67], [4.36, 4.63, 38.67], [7.93, 7.07, 36.69], [0.74, 4.63, 36.7], [6.73, 3.87, 34.72], [4.36, 4.63, 34.72], [7.93, 7.05, 32.78], [0.74, 4.61, 32.75], [6.74, 3.73, 30.79], [4.41, 4.61, 30.81], [7.68, 6.96, 29.35], [0.78, 4.65, 28.92], [1.55, 0.46, 46.08], [4.23, 14.21, 46.7], [3.12, 3.87, 44.67], [3.16, 1.43, 44.58], [1.91, 0.66, 42.6], [6.76, 1.42, 42.63], [3.12, 3.87, 40.65], [3.16, 1.43, 40.65], [1.92, 0.66, 38.67], [6.77, 1.43, 38.67], [3.12, 3.87, 36.69], [3.16, 1.43, 36.7], [1.92, 0.66, 34.72], [6.77, 1.43, 34.72], [3.11, 3.83, 32.78], [3.13, 1.4, 32.72], [1.84, 0.66, 30.73], [6.68, 1.33, 30.64], [2.9, 3.6, 29.25], [3.02, 1.32, 28.73]], "largest_force_eV_per_A": 0.007}, "notes_on_the_results": {"warnings": ["In r²SCAN's narrower gaps the two crystals' bands overlap, so charge that passes between them may make the offsets too small.", "The joined cell has rearranged, moving an atom of S in LaOS by 1.2 Å, and another search could end elsewhere."]}, "run_times": ["structure search with the learned potential PET-MAD and D3 (220 atoms): 299 s on 16 vCPUs (Intel Xeon).", "r²SCAN+rVV10 potentials and edges of a bulk crystal in our DFT code, 2 runs (2 to 12 atoms): 5 to 8 s each on 16 vCPUs (AMD EPYC, Intel Xeon).", "HSE06 band edges of a bulk crystal in our DFT code, 2 runs (2 to 12 atoms): 6 to 12 s each on 16 vCPUs (AMD EPYC).", "r²SCAN+rVV10 relaxation of a slab in our DFT code, 3 runs (100 to 220 atoms): 89 to 2,738 s each on 16 vCPUs (Intel Xeon).", "r²SCAN+rVV10 single point of a slab in our DFT code (220 atoms): 276 s on 60 vCPUs (Intel Xeon).", "r²SCAN+rVV10 single point of a slab in our DFT code, 2 runs (100 to 120 atoms): 125 to 163 s each on 16 vCPUs (Intel Xeon)."]}